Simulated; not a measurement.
{"material": "R-3m Ba₃As₂O₈(0001) on Pn-3m Cu₂O(111)", "family": "junctions of semiconductors and insulators", "design": {"substrate": "Cu2O", "film": "Ba3As2O8", "fit": 1}, "method": "One abrupt interface between two stoichiometric slabs in vacuum, at 0 K, with the film strained to the substrate. Indices are on the axes of each space group's standard setting. Each crystal was relaxed beforehand in r²SCAN+rVV10 in VASP. The learned potential PET-MAD ranked its faces and endings, and with D3 chose the arrangement, and but for magnetic metals and some other magnets set the film's thinning and inner displacements and each slab's far face, which DFT holds as they are. r²SCAN+rVV10 in our DFT code (PAW, 480 eV, dipole correction) relaxed up to 6 Å on each side of the interface, and the same atoms of each slab alone, for up to three pairs of endings. The values are those of the pair with the highest work of separation less the cost of its two cuts, which is the potential's less what the bare slabs gain in DFT. Band edges are those of the unstrained bulk crystals in HSE06, plus any spin–orbit shift from r²SCAN in VASP, lined up by the atoms' potentials in each slab's middle, and followed to the interface along any field there.", "check_against_measurements": {"summary": "The valence offsets were compared with published measurements on 103 pairs, whatever face was measured, and the conduction offsets on 40, many of them derived from measured gaps. They were 0.91 and 0.93 eV off (root mean square). Half of the valence offsets were within 0.38 eV, but 19 missed by over 1 eV, and the worst by 3.9 eV. Sorted afterwards, those with a face that is said to be made neutral by a partly filled plane, or with a warning of a field, did no better than predicting no change, and those with a gap of over 6 eV were about 1.2 eV off. The work and the dipole are unchecked. About a fifth of the library was added after this comparison: most of its magnets, ordered alloys and semimetals, every crystal of over 24 atoms, and those with Pr, Nd or a noble gas.", "properties": {"valence offset": {"bar": "missed, with a mean error in a change of 0.92 eV, against a bar of 0.35 and 1.76 for predicting no change", "least_change_taken_as_resolved": "0.95 eV"}, "conduction offset": {"bar": "missed, with a mean error in a change of 0.70 eV, against a bar of 0.35 and 1.42 for predicting no change", "least_change_taken_as_resolved": "0.95 eV"}}}, "known_limit": "Our DFT code often warns that a k-mesh, which is shifted off Γ, lacks the crystal's symmetry. For 107 bulk crystals with that warning, the HSE06 gaps were within 0.1 eV of VASP's. Its effect on the slabs is untested.", "warnings": ["Nothing tests how far the two crystals would react in time, or whether this interface could be grown. Other faces, endings or oxygen contents can give very different values."], "caution": "Some of these results are doubtful; see the notes after them.", "substrate": {"formula": "Cu2O", "space_group": "Pn-3m", "lattice_lengths_A": [4.24, 4.24, 4.24], "face": "(111)", "cells_in_the_ending": 1, "outer_planes_before_relaxing": "O, Cu₄ at 0.6 Å, O at 1.2 Å, O at 2.4 Å", "on_the_relaxed_bare_face": "each element's outermost atom lies at a depth of 0.0 Å for O and 0.6 Å for Cu", "hse06_gap_eV": 1.95, "r2scan_rvv10_gap_without_spin_orbit_coupling_eV": 0.79, "spin_orbit_coupling_included": true, "bare_ionisation_energy_eV": 5.73, "bare_electron_affinity_eV": 3.78}, "film": {"formula": "Ba3As2O8", "space_group": "R-3m", "lattice_lengths_A": [5.752, 5.752, 21.204], "face": "(0001)", "cells_in_the_ending": 1, "outer_planes_before_relaxing": "Ba, O₃ at 0.6 Å, As at 1.1 Å, BaO₂ at 2.7 Å", "on_the_relaxed_bare_face": "each element's outermost atom lies at a depth of 0.0 Å for Ba, 0.4 Å for O and 1.0 Å for As", "note": "The lattice lengths are the unstrained crystal's, and the bare levels the strained film's.", "hse06_gap_eV": 6.27, "r2scan_rvv10_gap_without_spin_orbit_coupling_eV": 5.1, "spin_orbit_coupling_included": true, "bare_ionisation_energy_eV": 5.83, "bare_electron_affinity_eV": -0.44}, "fit": "1 cell of Ba₃As₂O₈(0001) on 1 of Cu₂O(111), with [11-20] along [10-1], in 31.1 Å² and 93 atoms; the film is strained by +4.2% and +4.2% in the plane and −2.2% along its normal", "values": {"valence_offset_eV": -2.69, "conduction_offset_eV": 1.62, "work_of_separation_J_per_m2": 0.97, "shortest_distance_across_A": 1.92, "interface_dipole_eV": -2.59, "alignment": "straddling (type I), with the lower conduction edge in Cu₂O and the higher valence edge in Cu₂O"}, "standard_errors": {}, "definitions": {"valence_offset_eV": "The film's valence edge less the substrate's.", "conduction_offset_eV": "The film's conduction edge less the substrate's.", "work_of_separation_J_per_m2": "The energy to part the interface into two relaxed slabs, with the film still strained.", "shortest_distance_across_A": "The shortest distance between an atom of the substrate and one of the film.", "interface_dipole_eV": "How far joining raises the film's levels against the substrate's, from where a common vacuum level puts them."}, "search": ["the learned potential PET-MAD, with D3's dispersion, relaxed 32 placings, and has a work of separation of 1.02 J/m² for this one", "Cu₂O ends, before relaxing and in one cell of its face, in O, Cu₄ at 0.6 Å, O at 1.2 Å, O at 2.4 Å", "Ba₃As₂O₈ ends, before relaxing and in one cell of its face, in Ba, O₃ at 0.6 Å, As at 1.1 Å, BaO₂ at 2.7 Å"], "other_endings": [], "bonding": "shortest distance across 1.92 Å (O–Cu, the film's atom first); contacts within 1.17 times their covalent radii and 0.7 Å of both atoms' shortest: O–Cu 3.2 per nm² at 1.92 Å, Ba–O 3.2 per nm² at 2.55 Å, Ba–Cu 3.2 per nm² at 2.99 Å", "structure": {"cell_A": [[5.996, 0.0, 0.0], [-2.998, 5.193, 0.0], [0.0, 0.0, 56.0]], "symbols": "O Cu Cu Cu Cu O O Cu Cu Cu Cu O O Cu Cu Cu Cu O O Cu Cu Cu Cu O O Cu Cu Cu Cu O O Cu Cu Cu Cu O O Cu Cu Cu Cu O O Cu Cu Cu Cu O O Cu Cu Cu Cu O Ba O O O As O Ba O As O O O Ba Ba O O O As O Ba O As O O O Ba Ba O O O As O Ba O As O O O Ba", "substrate_atoms": 54, "positions_from_the_learned_potential_A": [[3.0, 1.24, 7.41], [0.07, 2.38, 8.29], [4.49, 0.47, 8.08], [1.52, 0.44, 8.06], [2.97, 2.92, 8.07], [3.0, 4.71, 8.56], [-0.02, 3.45, 9.85], [3.0, 4.97, 10.4], [1.47, 2.62, 10.52], [-1.5, 2.6, 10.52], [-0.01, 5.18, 10.43], [2.99, 1.71, 11.04], [0.0, 0.0, 12.24], [3.0, 1.73, 12.85], [-1.5, 4.33, 12.85], [1.5, 4.33, 12.85], [-0.0, 1.73, 12.85], [-0.0, 3.46, 13.46], [3.0, 1.73, 14.68], [-0.0, 3.46, 15.3], [4.5, 0.87, 15.3], [1.5, 0.87, 15.3], [3.0, 3.46, 15.3], [0.0, 0.0, 15.91], [0.0, 3.46, 17.13], [0.0, 0.0, 17.74], [1.5, 2.6, 17.74], [-1.5, 2.6, 17.74], [3.0, -0.0, 17.74], [3.0, 1.73, 18.36], [0.0, 0.0, 19.58], [3.0, 1.73, 20.19], [-1.5, 4.33, 20.19], [1.5, 4.33, 20.19], [0.0, 1.73, 20.19], [0.0, 3.46, 20.8], [3.0, 1.73, 22.03], [0.0, 3.46, 22.64], [4.5, 0.87, 22.64], [1.5, 0.87, 22.64], [3.0, 3.46, 22.64], [-0.0, 0.0, 23.23], [-0.0, 3.49, 24.46], [2.98, 5.11, 25.06], [1.56, 2.64, 25.03], [4.46, 2.63, 25.08], [3.0, 0.04, 25.12], [2.99, 1.75, 25.82], [2.97, 5.15, 26.9], [2.75, 1.62, 27.7], [-1.46, 4.29, 27.29], [1.42, 4.26, 27.29], [0.07, 1.81, 26.9], [-0.02, 3.36, 27.87], [2.53, 3.86, 48.59], [-0.24, 4.0, 48.15], [3.78, 1.39, 48.14], [1.04, 0.99, 48.14], [2.52, 0.39, 47.58], [2.52, 3.85, 46.2], [-0.47, 2.13, 46.15], [2.52, 0.39, 45.88], [2.53, 3.86, 44.51], [5.33, 0.26, 43.98], [1.23, 2.89, 43.98], [4.01, 3.22, 43.98], [2.52, 0.4, 43.39], [-0.47, 2.13, 41.84], [2.72, 2.26, 41.25], [-2.18, 4.83, 41.25], [1.04, 4.49, 41.25], [2.53, 3.86, 40.69], [-0.47, 2.13, 39.33], [2.53, 0.39, 39.16], [2.53, 3.86, 38.99], [-0.47, 2.13, 37.63], [-0.66, 3.73, 37.07], [4.23, 1.16, 37.07], [1.01, 1.49, 37.07], [2.52, 3.86, 36.48], [2.53, 0.4, 34.93], [5.64, 0.49, 34.21], [0.89, 3.01, 34.38], [4.07, 2.8, 34.5], [-0.48, 2.15, 33.86], [2.36, 0.87, 32.21], [2.68, 3.6, 32.23], [-0.64, 2.45, 32.2], [2.58, 0.26, 30.64], [2.65, 1.67, 29.6], [-1.79, 4.58, 30.19], [1.05, 4.66, 30.46], [-0.39, 1.79, 29.86]], "relaxed_positions_A": [[3.0, 1.24, 7.41], [0.07, 2.38, 8.29], [4.49, 0.47, 8.08], [1.52, 0.44, 8.06], [2.97, 2.92, 8.07], [3.0, 4.71, 8.56], [-0.02, 3.45, 9.85], [3.0, 4.97, 10.4], [1.47, 2.62, 10.52], [-1.5, 2.6, 10.52], [-0.01, 5.18, 10.43], [2.99, 1.71, 11.04], [0.0, 0.0, 12.24], [3.0, 1.73, 12.85], [-1.5, 4.33, 12.85], [1.5, 4.33, 12.85], [0.0, 1.73, 12.85], [0.0, 3.46, 13.46], [3.0, 1.73, 14.68], [0.0, 3.46, 15.3], [4.5, 0.87, 15.3], [1.5, 0.87, 15.3], [3.0, 3.46, 15.3], [0.0, 0.0, 15.91], [0.0, 3.46, 17.13], [0.0, 0.0, 17.74], [1.5, 2.6, 17.74], [-1.5, 2.6, 17.74], [3.0, 0.0, 17.74], [3.0, 1.73, 18.36], [0.0, 0.0, 19.58], [3.0, 1.73, 20.19], [-1.5, 4.33, 20.19], [1.5, 4.33, 20.19], [0.0, 1.73, 20.19], [0.0, 3.46, 20.8], [3.0, 1.73, 22.03], [0.0, 3.46, 22.64], [4.5, 0.87, 22.64], [1.5, 0.87, 22.64], [3.0, 3.46, 22.64], [-0.0, 0.0, 23.24], [-0.01, 3.5, 24.46], [2.96, 5.12, 25.07], [1.56, 2.65, 25.02], [4.43, 2.64, 25.06], [2.98, 0.05, 25.11], [2.98, 1.76, 25.84], [2.94, 5.17, 26.92], [2.76, 1.63, 27.73], [-1.5, 4.3, 27.31], [1.4, 4.28, 27.32], [0.05, 1.83, 26.85], [-0.05, 3.37, 27.87], [2.56, 3.83, 48.56], [-0.22, 3.98, 48.12], [3.81, 1.37, 48.11], [1.06, 0.97, 48.11], [2.55, 0.37, 47.54], [2.55, 3.83, 46.17], [-0.44, 2.11, 46.12], [2.55, 0.36, 45.85], [2.55, 3.83, 44.48], [5.36, 0.24, 43.95], [1.26, 2.86, 43.95], [4.04, 3.2, 43.95], [2.55, 0.37, 43.36], [-0.45, 2.1, 41.81], [2.75, 2.23, 41.22], [-2.15, 4.8, 41.22], [1.07, 4.46, 41.22], [2.55, 3.83, 40.66], [-0.44, 2.1, 39.29], [2.55, 0.37, 39.13], [2.55, 3.83, 38.96], [-0.44, 2.1, 37.6], [-0.64, 3.7, 37.04], [4.26, 1.13, 37.04], [1.04, 1.47, 37.04], [2.55, 3.83, 36.45], [2.55, 0.37, 34.9], [5.66, 0.47, 34.22], [0.91, 2.98, 34.38], [4.1, 2.78, 34.49], [-0.45, 2.12, 33.85], [2.41, 0.83, 32.25], [2.7, 3.55, 32.2], [-0.6, 2.41, 32.2], [2.6, 0.23, 30.67], [2.66, 1.65, 29.64], [-1.77, 4.56, 30.23], [1.07, 4.64, 30.48], [-0.37, 1.75, 29.82]], "largest_force_eV_per_A": 0.059}, "notes_on_the_results": {"warnings": ["In the slab of Ba₃As₂O₈, the elements' potentials have shifted from the bulk's by amounts that differ by 0.30 eV, and their mean places its edges.", "Alone, the slab of Cu₂O has rearranged, moving an atom of Cu by 1.2 Å. Its bare levels are that slab's, and the work is measured against it."]}, "run_times": ["structure search with the learned potential PET-MAD and D3 (93 atoms): 332 s on 16 vCPUs (AMD EPYC).", "r²SCAN+rVV10 potentials and edges of a bulk crystal in our DFT code, 2 runs (6 to 13 atoms): 6 to 8 s each on 16 vCPUs (AMD EPYC).", "HSE06 band edges of a bulk crystal in our DFT code, 2 runs (6 to 13 atoms): 9 to 15 s each on 16 vCPUs (AMD EPYC).", "r²SCAN+rVV10 relaxation of a slab in our DFT code, 3 runs (39 to 93 atoms): 48 to 1,063 s each on 16 vCPUs (AMD EPYC, Intel Xeon).", "r²SCAN+rVV10 single point of a slab in our DFT code, 3 runs (39 to 93 atoms): 39 to 175 s each on 16 vCPUs (AMD EPYC, Intel Xeon)."]}